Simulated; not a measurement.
{"material": "C2/c Y₂SiO₅(10-1) on P-4m2 HgCdTe₂(001) [zincblende (100)]", "family": "junctions of semiconductors and insulators", "design": {"substrate": "HgCdTe2", "film": "Y2SiO5", "fit": 1}, "method": "One abrupt interface between two stoichiometric slabs in vacuum, at 0 K, with the film strained to the substrate. Indices are on the axes of each space group's standard setting. Each crystal was relaxed beforehand in r²SCAN+rVV10 in VASP. The learned potential PET-MAD ranked its faces and endings, and with D3 chose the arrangement, and but for magnetic metals and some other magnets set the film's thinning and inner displacements and each slab's far face, which DFT holds as they are. r²SCAN+rVV10 in our DFT code (PAW, 480 eV, dipole correction) relaxed up to 6 Å on each side of the interface, and the same atoms of each slab alone, for up to three pairs of endings. The values are those of the pair with the highest work of separation less the cost of its two cuts, which is the potential's less what the bare slabs gain in DFT. Band edges are those of the unstrained bulk crystals in HSE06, plus any spin–orbit shift from r²SCAN in VASP, lined up by the atoms' potentials in each slab's middle, and followed to the interface along any field there.", "check_against_measurements": {"summary": "The valence offsets were compared with published measurements on 103 pairs, whatever face was measured, and the conduction offsets on 40, many of them derived from measured gaps. They were 0.91 and 0.93 eV off (root mean square). Half of the valence offsets were within 0.38 eV, but 19 missed by over 1 eV, and the worst by 3.9 eV. Sorted afterwards, those with a face that is said to be made neutral by a partly filled plane, or with a warning of a field, did no better than predicting no change, and those with a gap of over 6 eV were about 1.2 eV off. The work and the dipole are unchecked. About a fifth of the library was added after this comparison: most of its magnets, ordered alloys and semimetals, every crystal of over 24 atoms, and those with Pr, Nd or a noble gas.", "properties": {"valence offset": {"bar": "missed, with a mean error in a change of 0.92 eV, against a bar of 0.35 and 1.76 for predicting no change", "least_change_taken_as_resolved": "0.95 eV"}, "conduction offset": {"bar": "missed, with a mean error in a change of 0.70 eV, against a bar of 0.35 and 1.42 for predicting no change", "least_change_taken_as_resolved": "0.95 eV"}}}, "warnings": ["Spin–orbit coupling may close or invert HgCdTe₂'s gap, which these edges don't allow for, so they may be out by a few tenths of an eV.", "Under this face, HgCdTe₂'s ordered cell has planes with unlike shares of Hg and Cd, where a random alloy's are alike. So its bare levels and the values belong to this ordering and ending, and needn't be the alloy's.", "HgCdTe₂ is a small ordered cell, which stands for a crystal whose mixed atoms are usually disordered. Its gap and band edges may differ from a random one's by a few tenths of an eV.", "Only those faces of Y₂SiO₅ that have small cells were tried, so it may have one of lower energy.", "Nothing tests how far the two crystals would react in time, or whether this interface could be grown. Other faces, endings or oxygen contents can give very different values."], "caution": "Some of these results are doubtful; see the notes after them.", "substrate": {"formula": "HgCdTe2", "space_group": "P-4m2", "lattice_lengths_A": [4.609, 4.609, 6.555], "face": "(001)", "cells_in_the_ending": 2, "outer_planes_before_relaxing": "Hg, Te₂ at 1.6 Å", "on_the_relaxed_bare_face": "each element's outermost atom lies at a depth of 0.0 Å for Hg, 0.1 Å for Te and 1.8 Å for Cd", "hse06_gap_eV": 0.43, "r2scan_rvv10_gap_without_spin_orbit_coupling_eV": 0.29, "spin_orbit_coupling_included": true, "bare_ionisation_energy_eV": 5.08, "bare_electron_affinity_eV": 4.65}, "film": {"formula": "Y2SiO5", "space_group": "C2/c", "lattice_lengths_A": [14.412, 6.704, 10.377], "face": "(10-1)", "cells_in_the_ending": 1, "outer_planes_before_relaxing": "O₄, Y₂ at 0.4 Å, Si₂O₂ at 1.0 Å, Y₂O₂ at 1.7 Å", "on_the_relaxed_bare_face": "each element's outermost atom lies at a depth of 0.0 Å for O, 0.7 Å for Y and 0.9 Å for Si", "note": "The lattice lengths are the unstrained crystal's, and the bare levels the strained film's.", "hse06_gap_eV": 6.56, "r2scan_rvv10_gap_without_spin_orbit_coupling_eV": 5.42, "spin_orbit_coupling_included": true, "bare_ionisation_energy_eV": 7.73, "bare_electron_affinity_eV": 1.17}, "fit": "1 cell of Y₂SiO₅(10-1) on 4 of HgCdTe₂(001), with [010] along [110], in 85.0 Å² and 192 atoms; the film is strained by +4.4% and −2.8% in the plane and −0.6% along its normal", "values": {"valence_offset_eV": -2.42, "conduction_offset_eV": 3.71, "work_of_separation_J_per_m2": 0.47, "shortest_distance_across_A": 2.54, "interface_dipole_eV": 0.23, "alignment": "straddling (type I), with the lower conduction edge in HgCdTe₂ and the higher valence edge in HgCdTe₂"}, "standard_errors": {}, "definitions": {"valence_offset_eV": "The film's valence edge less the substrate's.", "conduction_offset_eV": "The film's conduction edge less the substrate's.", "work_of_separation_J_per_m2": "The energy to part the interface into two relaxed slabs, with the film still strained.", "shortest_distance_across_A": "The shortest distance between an atom of the substrate and one of the film.", "interface_dipole_eV": "How far joining raises the film's levels against the substrate's, from where a common vacuum level puts them."}, "search": ["the learned potential PET-MAD, with D3's dispersion, relaxed 32 placings of 2 pairs of endings, and has a work of separation of 0.48 J/m² for this one", "HgCdTe₂(001) is made neutral by a partly filled outer plane, and ends, before relaxing and in 2 cells of its face, in Hg, Te₂ at 1.6 Å", "Y₂SiO₅ ends, before relaxing and in one cell of its face, in O₄, Y₂ at 0.4 Å, Si₂O₂ at 1.0 Å, Y₂O₂ at 1.7 Å", "HgCdTe₂'s indices are on its ordered cell's axes, and its (001) is the (100) face of its parent zincblende"], "other_endings": ["in the same DFT with Y₂SiO₅ ending in O₂, Y₂O₂ at 0.4 Å, Si₂O₂ at 1.2 Å, Y₂O₂ at 1.8 Å, which ranks 0.09 J/m² behind: valence offset −2.50 eV, conduction offset +3.63 eV, dipole −0.30 eV and work of separation 0.43 J/m², with a bare ionisation energy of 7.28 eV for Y₂SiO₅ and O–Hg nearest across (its joined cell's furthest atom, of Hg, moved 1.40 Å; less sure, for a rearranged joined cell and a rearranged bare slab)"], "bonding": "shortest distance across 2.54 Å (O–Hg, the film's atom first); contacts within 1.17 times their covalent radii and 0.7 Å of both atoms' shortest: Y–Te 3.5 per nm² at 3.19–3.66 Å, Y–Hg 1.2 per nm² at 3.57 Å", "structure": {"cell_A": [[4.609, 4.609, 0.0], [-9.218, 9.218, 0.0], [0.0, 0.0, 60.48]], "symbols": "Hg Te Te Cd Cd Te Te Hg Hg Te Te Cd Cd Te Te Hg Hg Te Te Cd Cd Te Te Hg Hg Te Te Cd Cd Te Te Hg Hg Te Te Cd Cd Te Te Hg Hg Te Te Cd Cd Te Te Hg Hg Te Te Cd Cd Te Te Hg Hg Te Te Cd Cd Te Te Hg O O O O Y Y O O Si Si Y Y O O O O O O O O Y Y Si Si O O Y Y O O O O O O O O Y Y O O Si Si Y Y O O O O O O O O Y Y Si Si O O Y Y O O O O O O O O Y Y O O Si Si Y Y O O O O O O O O Y Y Si Si O O Y Y O O O O O O O O Y Y O O Si Si Y Y O O O O O O O O Y Y Si Si O O Y Y O O O O", "substrate_atoms": 64, "positions_from_the_learned_potential_A": [[0.0, 0.0, 7.77], [0.0, 6.58, 7.88], [-0.0, 2.63, 7.89], [-6.91, 11.51, 9.58], [2.3, 6.9, 9.58], [2.32, 4.6, 11.21], [-2.32, 4.6, 11.21], [0.0, 0.0, 12.86], [0.0, 4.61, 12.86], [-0.0, 6.91, 14.51], [0.0, 2.3, 14.51], [2.3, 2.3, 16.14], [2.3, 6.91, 16.14], [2.3, 4.61, 17.77], [-2.3, 4.61, 17.77], [0.0, 0.0, 19.41], [0.0, 4.61, 19.41], [-0.0, 6.91, 21.06], [0.0, 2.3, 21.06], [2.3, 2.3, 22.69], [2.3, 6.91, 22.69], [2.3, 4.61, 24.32], [-2.3, 4.61, 24.32], [0.0, 0.0, 25.97], [0.0, 4.61, 25.97], [-0.05, 6.89, 27.63], [-0.12, 2.32, 27.62], [-7.01, 11.39, 29.16], [2.2, 6.95, 29.31], [2.56, 4.53, 30.72], [-2.65, 4.49, 31.18], [-0.0, 4.45, 31.62], [-4.61, 4.61, 7.77], [-4.61, 11.19, 7.88], [-4.61, 7.24, 7.89], [-2.3, 6.91, 9.58], [-2.31, 11.51, 9.58], [-2.29, 9.21, 11.21], [-6.93, 9.21, 11.21], [-4.61, 4.61, 12.86], [-4.61, 9.22, 12.86], [-4.61, 11.52, 14.51], [-4.61, 6.91, 14.51], [-2.3, 6.91, 16.14], [-2.3, 11.52, 16.14], [-2.3, 9.22, 17.77], [-6.91, 9.22, 17.77], [-4.61, 4.61, 19.41], [-4.61, 9.22, 19.41], [-4.61, 11.52, 21.06], [-4.61, 6.91, 21.06], [-2.3, 6.91, 22.69], [-2.3, 11.52, 22.69], [-2.3, 9.22, 24.32], [-6.91, 9.22, 24.32], [-4.61, 4.61, 25.97], [-4.61, 9.22, 25.97], [-4.64, 11.52, 27.61], [-4.54, 6.93, 27.63], [-2.29, 6.63, 29.35], [-6.9, 7.06, 29.15], [-1.86, 9.23, 30.62], [-7.11, 9.23, 31.01], [-4.49, 9.22, 30.88], [0.19, 2.0, 52.44], [-4.18, 6.9, 52.42], [-8.15, 8.48, 52.22], [-1.58, 5.79, 52.71], [-1.12, 3.73, 51.99], [-5.78, 8.33, 51.91], [-4.56, 10.06, 51.74], [1.69, 7.27, 51.68], [0.67, 0.73, 51.58], [-2.72, 6.54, 51.82], [0.03, 8.52, 50.93], [-5.56, 11.94, 51.0], [-7.13, 10.29, 50.78], [-2.94, 5.38, 50.64], [-2.12, 7.86, 51.02], [4.12, 4.92, 50.48], [-1.34, 10.4, 50.23], [1.55, 3.98, 50.39], [-0.94, 3.24, 49.78], [-5.15, 8.21, 49.78], [-3.36, 9.52, 49.93], [2.26, 6.05, 49.85], [0.53, 3.65, 49.15], [-5.57, 6.81, 49.01], [0.85, 7.81, 49.07], [-4.97, 11.06, 49.13], [-6.9, 9.7, 48.59], [-2.3, 5.02, 48.57], [0.08, 5.1, 48.48], [-6.9, 7.39, 48.27], [1.18, 2.57, 48.14], [-4.41, 6.19, 48.1], [-3.0, 9.38, 47.61], [2.56, 5.77, 47.57], [-1.85, 6.91, 47.31], [-8.76, 9.22, 47.3], [-4.16, 11.5, 47.12], [0.48, 6.92, 47.12], [-2.81, 4.18, 46.65], [-6.03, 10.18, 46.65], [-2.37, 8.29, 46.59], [3.68, 5.13, 46.59], [1.48, 2.37, 45.9], [-4.22, 5.88, 45.9], [-0.99, 8.74, 45.82], [3.23, 3.75, 45.82], [-0.57, 1.6, 45.42], [-3.46, 7.94, 45.42], [0.23, 4.26, 45.26], [-6.1, 7.14, 45.26], [-3.96, 10.94, 44.86], [1.04, 6.72, 44.86], [-1.83, 3.49, 44.78], [-5.34, 9.2, 44.78], [-2.59, 11.39, 44.09], [0.58, 5.34, 44.09], [-6.75, 10.9, 44.03], [-3.54, 4.9, 44.03], [-0.8, 8.19, 43.56], [-5.44, 12.77, 43.56], [-7.72, 8.17, 43.37], [-0.81, 5.85, 43.38], [-1.96, 10.28, 43.11], [1.7, 4.73, 43.1], [-1.52, 3.32, 42.54], [-5.18, 8.87, 42.54], [-0.37, 0.82, 42.28], [-2.67, 7.75, 42.27], [-2.68, 5.41, 42.09], [-7.26, 10.05, 42.09], [-5.94, 11.92, 41.61], [0.06, 8.7, 41.62], [-0.89, 2.21, 41.55], [-4.06, 8.26, 41.56], [-1.65, 10.11, 40.87], [1.86, 4.4, 40.86], [0.49, 2.65, 40.79], [-4.51, 6.88, 40.79], [-3.7, 9.34, 40.39], [2.63, 6.46, 40.39], [-2.9, 12.0, 40.23], [-0.02, 5.66, 40.22], [-2.49, 4.86, 39.83], [-6.7, 9.85, 39.83], [-4.96, 11.23, 39.74], [0.75, 7.72, 39.75], [-1.11, 5.31, 39.06], [-7.16, 8.47, 39.06], [-0.66, 9.43, 39.0], [2.55, 3.42, 38.99], [0.68, 2.1, 38.53], [-3.96, 6.69, 38.53], [-1.61, 6.72, 38.38], [-8.57, 8.98, 38.39], [-0.48, 4.19, 38.08], [-6.04, 7.83, 38.08], [-4.66, 11.04, 37.51], [0.96, 7.45, 37.5], [-3.55, 8.49, 37.19], [-1.13, 1.67, 37.23], [3.42, 3.89, 37.06], [-1.13, 8.57, 37.04], [-4.36, 5.82, 36.55], [1.53, 2.5, 36.54], [-4.03, 9.92, 36.53], [2.06, 6.77, 36.55], [-0.17, 3.96, 35.81], [-5.81, 7.54, 35.82], [-2.57, 10.33, 35.89], [1.64, 5.3, 35.93], [-2.19, 3.1, 35.26], [-5.07, 9.62, 35.3], [-1.29, 5.85, 35.3], [-7.71, 8.63, 35.32], [-5.66, 12.53, 34.83], [-0.51, 8.39, 34.82], [-3.46, 5.35, 34.61], [-7.19, 10.81, 34.65], [-4.19, 12.85, 34.15], [-0.89, 6.94, 34.13], [0.97, 3.49, 33.93], [-5.28, 6.42, 33.97], [-2.36, 9.8, 33.71], [2.3, 5.21, 33.79], [0.1, 0.53, 33.55], [-2.36, 7.28, 33.5], [-3.68, 11.57, 33.31], [0.38, 6.37, 33.28]], "relaxed_positions_A": [[0.0, 0.0, 7.77], [0.0, 6.58, 7.88], [-0.0, 2.63, 7.89], [-6.91, 11.51, 9.58], [2.3, 6.9, 9.58], [2.32, 4.6, 11.21], [-2.32, 4.6, 11.21], [0.0, 0.0, 12.86], [0.0, 4.61, 12.86], [0.0, 6.91, 14.51], [0.0, 2.3, 14.51], [2.3, 2.3, 16.14], [2.3, 6.91, 16.14], [2.3, 4.61, 17.77], [-2.3, 4.61, 17.77], [0.0, 0.0, 19.41], [0.0, 4.61, 19.41], [0.0, 6.91, 21.06], [0.0, 2.3, 21.06], [2.3, 2.3, 22.69], [2.3, 6.91, 22.69], [2.3, 4.61, 24.32], [-2.3, 4.61, 24.32], [0.0, 0.0, 25.97], [0.0, 4.61, 25.97], [-0.04, 6.88, 27.62], [-0.11, 2.31, 27.6], [-7.01, 11.38, 29.16], [2.21, 6.91, 29.31], [2.55, 4.5, 30.74], [-2.63, 4.48, 31.16], [-0.0, 4.39, 31.72], [-4.61, 4.61, 7.77], [-4.61, 11.19, 7.88], [-4.61, 7.24, 7.89], [-2.3, 6.91, 9.58], [-2.31, 11.51, 9.58], [-2.29, 9.21, 11.21], [-6.93, 9.21, 11.21], [-4.61, 4.61, 12.86], [-4.61, 9.22, 12.86], [-4.61, 11.52, 14.51], [-4.61, 6.91, 14.51], [-2.3, 6.91, 16.14], [-2.3, 11.52, 16.14], [-2.3, 9.22, 17.77], [-6.91, 9.22, 17.77], [-4.61, 4.61, 19.41], [-4.61, 9.22, 19.41], [-4.61, 11.52, 21.06], [-4.61, 6.91, 21.06], [-2.3, 6.91, 22.69], [-2.3, 11.52, 22.69], [-2.3, 9.22, 24.32], [-6.91, 9.22, 24.32], [-4.61, 4.61, 25.97], [-4.61, 9.22, 25.97], [-4.64, 11.51, 27.59], [-4.53, 6.92, 27.62], [-2.27, 6.64, 29.36], [-6.9, 7.03, 29.15], [-1.87, 9.22, 30.63], [-7.13, 9.22, 30.98], [-4.51, 9.24, 30.9], [0.19, 2.01, 52.44], [-4.19, 6.9, 52.42], [-8.16, 8.48, 52.21], [-1.59, 5.79, 52.71], [-1.12, 3.74, 51.99], [-5.78, 8.33, 51.9], [-4.56, 10.07, 51.73], [1.68, 7.28, 51.67], [0.67, 0.74, 51.57], [-2.72, 6.55, 51.82], [0.02, 8.53, 50.92], [-5.56, 11.95, 51.0], [-7.14, 10.3, 50.77], [-2.94, 5.38, 50.64], [-2.12, 7.87, 51.01], [4.12, 4.93, 50.48], [-1.35, 10.41, 50.22], [1.54, 3.98, 50.38], [-0.94, 3.24, 49.77], [-5.15, 8.22, 49.77], [-3.36, 9.53, 49.93], [2.26, 6.06, 49.84], [0.53, 3.66, 49.14], [-5.57, 6.82, 49.01], [0.85, 7.82, 49.07], [-4.97, 11.07, 49.13], [-6.9, 9.71, 48.58], [-2.3, 5.03, 48.56], [0.08, 5.11, 48.48], [-6.91, 7.39, 48.26], [1.18, 2.58, 48.14], [-4.41, 6.2, 48.09], [-3.0, 9.39, 47.61], [2.56, 5.78, 47.57], [-1.85, 6.92, 47.31], [-8.76, 9.23, 47.3], [-4.16, 11.5, 47.12], [0.48, 6.92, 47.11], [-2.82, 4.18, 46.64], [-6.03, 10.19, 46.65], [-2.37, 8.3, 46.58], [3.68, 5.13, 46.59], [1.48, 2.38, 45.9], [-4.23, 5.89, 45.89], [-0.99, 8.75, 45.82], [3.22, 3.76, 45.82], [-0.58, 1.61, 45.42], [-3.46, 7.95, 45.42], [0.23, 4.27, 45.26], [-6.11, 7.14, 45.25], [-3.97, 10.95, 44.86], [1.03, 6.72, 44.86], [-1.83, 3.49, 44.77], [-5.34, 9.2, 44.78], [-2.59, 11.4, 44.09], [0.58, 5.35, 44.09], [-6.75, 10.91, 44.03], [-3.55, 4.9, 44.02], [-0.8, 8.2, 43.56], [-5.44, 12.78, 43.56], [-7.72, 8.17, 43.37], [-0.82, 5.86, 43.37], [-1.96, 10.29, 43.1], [1.7, 4.73, 43.1], [-1.52, 3.33, 42.53], [-5.19, 8.88, 42.54], [-0.37, 0.83, 42.27], [-2.67, 7.75, 42.27], [-2.69, 5.42, 42.08], [-7.26, 10.05, 42.08], [-5.95, 11.92, 41.61], [0.06, 8.71, 41.61], [-0.89, 2.21, 41.55], [-4.06, 8.26, 41.55], [-1.65, 10.12, 40.86], [1.86, 4.41, 40.86], [0.48, 2.66, 40.78], [-4.52, 6.89, 40.78], [-3.71, 9.35, 40.39], [2.63, 6.47, 40.38], [-2.91, 12.0, 40.22], [-0.02, 5.66, 40.22], [-2.49, 4.86, 39.83], [-6.71, 9.85, 39.82], [-4.96, 11.23, 39.74], [0.74, 7.72, 39.74], [-1.11, 5.31, 39.06], [-7.16, 8.48, 39.05], [-0.67, 9.43, 38.99], [2.54, 3.42, 38.99], [0.68, 2.11, 38.52], [-3.96, 6.69, 38.52], [-1.61, 6.72, 38.37], [-8.57, 8.99, 38.37], [-0.49, 4.2, 38.07], [-6.04, 7.84, 38.08], [-4.67, 11.04, 37.51], [0.97, 7.47, 37.49], [-3.55, 8.5, 37.19], [-1.14, 1.67, 37.25], [3.42, 3.89, 37.06], [-1.13, 8.57, 37.04], [-4.36, 5.83, 36.54], [1.52, 2.5, 36.53], [-4.02, 9.93, 36.53], [2.07, 6.76, 36.55], [-0.17, 3.96, 35.8], [-5.8, 7.55, 35.82], [-2.56, 10.34, 35.9], [1.63, 5.29, 35.96], [-2.17, 3.04, 35.22], [-5.05, 9.62, 35.29], [-1.3, 5.83, 35.27], [-7.69, 8.65, 35.29], [-5.66, 12.56, 34.84], [-0.51, 8.39, 34.82], [-3.48, 5.37, 34.61], [-7.18, 10.83, 34.64], [-4.19, 12.87, 34.14], [-0.89, 6.94, 34.12], [0.98, 3.52, 33.92], [-5.3, 6.42, 33.97], [-2.39, 9.81, 33.72], [2.32, 5.28, 33.82], [0.09, 0.56, 33.56], [-2.37, 7.3, 33.5], [-3.7, 11.58, 33.29], [0.37, 6.38, 33.27]], "largest_force_eV_per_A": 0.052}, "notes_on_the_results": {"known_limit": "Our DFT code often warns that a k-mesh, which is shifted off Γ, lacks the crystal's symmetry. For 107 bulk crystals with that warning, the HSE06 gaps were within 0.1 eV of VASP's. Its effect on the slabs is untested. ", "warnings": ["HgCdTe₂'s bare levels, and so the dipole, are those of its partly filled plane, and may be far from a real surface's. So may the line-up, where the crystals hardly bond.", "The joined cell has rearranged, moving an atom of Hg in HgCdTe₂ by 1.6 Å, and another search could end elsewhere.", "Alone, the slab of HgCdTe₂ has rearranged, moving an atom of Hg by 1.5 Å. Its bare levels are that slab's, and the work is measured against it."]}, "run_times": ["structure search with the learned potential PET-MAD and D3 (192 atoms): 465 s on 16 vCPUs (AMD EPYC).", "r²SCAN+rVV10 potentials and edges of a bulk crystal in our DFT code, 2 runs (4 to 32 atoms): 4 to 22 s each on 16 vCPUs (AMD EPYC, Intel Xeon).", "HSE06 band edges of a bulk crystal in our DFT code (4 atoms): 8 s on 16 vCPUs (AMD EPYC).", "HSE06 band edges of a bulk crystal in our DFT code (32 atoms): 7 s on 60 vCPUs (AMD EPYC).", "r²SCAN+rVV10 relaxation of a slab in our DFT code, 5 runs (64 to 192 atoms): 97 to 2,464 s each on 16 vCPUs (AMD EPYC, Intel Xeon).", "r²SCAN+rVV10 single point of a slab in our DFT code, 5 runs (64 to 192 atoms): 55 to 589 s each on 16 vCPUs (AMD EPYC, Intel Xeon)."]}